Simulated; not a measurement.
{"series": "Ordered monolayers: R = 1H,1H,2H,2H-perfluorodecyl; bare rutile SnO₂(110); 3.11 molecules per nm²", "what_changes": "the head", "about": "These values are gathered from the members' own records, and the series may have further members that aren't given here. A pair of members is compared in the methods that have both. The methods disagree on it if two put it in opposite orders, each by more than any stated margin, and it's otherwise too close to tell if one is within that margin. Signs are counted likewise. A percentage is null where the mean size is within the margin. Agreement between methods doesn't show that they're right.", "quantities": [{"quantity": "the energy of the equation, per molecule, in eV", "methods_and_checks": ["Plane-wave PAW DFT in VASP 6.6.1, at 0 K with no vibrations. rev-vdW-DF2 relaxed the structures, and r²SCAN+rVV10, optB88-vdW and BEEF-vdW are single points on those. These calculations missed our marks against measured monolayers, as their changes of work function are off by 69 to 87%, mostly too negative, and their energies are unchecked. A second, harder search of 55 random layers found a packing over 0.1 eV lower for 3 of them, by up to 0.3 eV (16%). It moved their changes of work function, which depend strongly on the packing, by about 0.14 eV (12%) on average, and by up to 1.6 eV."], "members": [{"member": "R–NH₂ → RNH₂*", "rev-vdW-DF2": -2.38, "r²SCAN+rVV10": -2.75, "optB88-vdW": -2.95, "BEEF-vdW": -2.18}, {"member": "R–OH → RO* + H*", "rev-vdW-DF2": -2.3, "r²SCAN+rVV10": -2.73, "optB88-vdW": -2.87, "BEEF-vdW": -2.18}, {"member": "R–PO(OH)₂ → RPO₃H* + H*", "note": "A proton has passed between the cell's heads, which hold 0 and 2 acidic H, so the equation gives only their average form.", "rev-vdW-DF2": -3.78, "r²SCAN+rVV10": -4.32, "optB88-vdW": -4.34, "BEEF-vdW": -3.43}, {"member": "R–SH → RS* + H*", "rev-vdW-DF2": -2.46, "r²SCAN+rVV10": -2.84, "optB88-vdW": -2.94, "BEEF-vdW": -2.26}, {"member": "R–SO₃H → RSO₃* + H*", "rev-vdW-DF2": -3.15, "r²SCAN+rVV10": -3.7, "optB88-vdW": -3.72, "BEEF-vdW": -2.99}], "agreement": {"margin": 0.1, "all methods": {"on_each_member's_sign": {"agree": 5, "disagree": 0}, "on_each_pair's_order": {"agree": 7, "disagree": 0, "too_close_to_tell": 3}}, "r²SCAN+rVV10 against rev-vdW-DF2": {"on_each_member's_sign": {"agree": 5, "disagree": 0}, "on_each_pair's_order": {"agree": 8, "disagree": 0, "too_close_to_tell": 2}, "mean_difference": -0.454, "mean_absolute_difference_as_percent_of_the_mean_size": 16.1, "mean_absolute_difference_in_changes_between_members_as_percent_of_their_mean_size": 13.9}, "optB88-vdW against rev-vdW-DF2": {"on_each_member's_sign": {"agree": 5, "disagree": 0}, "on_each_pair's_order": {"agree": 7, "disagree": 0, "too_close_to_tell": 3}, "mean_difference": -0.55, "mean_absolute_difference_as_percent_of_the_mean_size": 19.5, "mean_absolute_difference_in_changes_between_members_as_percent_of_their_mean_size": 5.1}, "BEEF-vdW against rev-vdW-DF2": {"on_each_member's_sign": {"agree": 5, "disagree": 0}, "on_each_pair's_order": {"agree": 7, "disagree": 0, "too_close_to_tell": 3}, "mean_difference": 0.206, "mean_absolute_difference_as_percent_of_the_mean_size": 7.3, "mean_absolute_difference_in_changes_between_members_as_percent_of_their_mean_size": 13.4}}}, {"quantity": "the change of work function, in eV", "methods_and_checks": ["Plane-wave PAW DFT in VASP 6.6.1, at 0 K with no vibrations. rev-vdW-DF2 relaxed the structures, and r²SCAN+rVV10, optB88-vdW and BEEF-vdW are single points on those. These calculations missed our marks against measured monolayers, as their changes of work function are off by 69 to 87%, mostly too negative, and their energies are unchecked. A second, harder search of 55 random layers found a packing over 0.1 eV lower for 3 of them, by up to 0.3 eV (16%). It moved their changes of work function, which depend strongly on the packing, by about 0.14 eV (12%) on average, and by up to 1.6 eV."], "members": [{"member": "R–NH₂ → RNH₂*", "rev-vdW-DF2": -1.38, "r²SCAN+rVV10": -1.43, "optB88-vdW": -1.38, "BEEF-vdW": -1.35}, {"member": "R–OH → RO* + H*", "rev-vdW-DF2": 0.08, "r²SCAN+rVV10": 0.08, "optB88-vdW": 0.09, "BEEF-vdW": 0.16}, {"member": "R–PO(OH)₂ → RPO₃H* + H*", "note": "A proton has passed between the cell's heads, which hold 0 and 2 acidic H, so the equation gives only their average form.", "rev-vdW-DF2": -0.17, "r²SCAN+rVV10": -0.2, "optB88-vdW": -0.17, "BEEF-vdW": -0.1}, {"member": "R–SH → RS* + H*", "rev-vdW-DF2": -0.23, "r²SCAN+rVV10": -0.21, "optB88-vdW": -0.22, "BEEF-vdW": -0.14}, {"member": "R–SO₃H → RSO₃* + H*", "rev-vdW-DF2": 0.08, "r²SCAN+rVV10": 0.07, "optB88-vdW": 0.09, "BEEF-vdW": 0.18}], "agreement": {"margin": 0.3, "all methods": {"on_each_member's_sign": {"agree": 1, "disagree": 0, "too_close_to_tell": 4}, "on_each_pair's_order": {"agree": 4, "disagree": 0, "too_close_to_tell": 6}}, "r²SCAN+rVV10 against rev-vdW-DF2": {"on_each_member's_sign": {"agree": 1, "disagree": 0, "too_close_to_tell": 4}, "on_each_pair's_order": {"agree": 4, "disagree": 0, "too_close_to_tell": 6}, "mean_difference": -0.014, "mean_absolute_difference_as_percent_of_the_mean_size": 5.7, "mean_absolute_difference_in_changes_between_members_as_percent_of_their_mean_size": 5.3}, "optB88-vdW against rev-vdW-DF2": {"on_each_member's_sign": {"agree": 1, "disagree": 0, "too_close_to_tell": 4}, "on_each_pair's_order": {"agree": 6, "disagree": 0, "too_close_to_tell": 4}, "mean_difference": 0.006, "mean_absolute_difference_as_percent_of_the_mean_size": 1.5, "mean_absolute_difference_in_changes_between_members_as_percent_of_their_mean_size": 0.9}, "BEEF-vdW against rev-vdW-DF2": {"on_each_member's_sign": {"agree": 1, "disagree": 0, "too_close_to_tell": 4}, "on_each_pair's_order": {"agree": 5, "disagree": 0, "too_close_to_tell": 5}, "mean_difference": 0.074, "mean_absolute_difference_as_percent_of_the_mean_size": 19.1, "mean_absolute_difference_in_changes_between_members_as_percent_of_their_mean_size": 5.0}}}]}